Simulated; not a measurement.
{"material": "P-31m Ta₂N(0001) on P6₃/mmc BN(0001)", "family": "metals on semiconductors and insulators", "design": {"substrate": "BN", "film": "Ta2N", "fit": 1}, "method": "One abrupt interface between two stoichiometric slabs in vacuum, at 0 K, with the film strained to the substrate. Indices are on the axes of each space group's standard setting. Each crystal was relaxed beforehand in r²SCAN+rVV10 in VASP. The learned potential PET-MAD ranked its faces and endings, and with D3 chose the arrangement, and but for magnetic metals and some other magnets set the film's thinning and inner displacements and each slab's far face, which DFT holds as they are. r²SCAN+rVV10 in our DFT code (PAW, 480 eV, dipole correction) relaxed up to 6 Å on each side of the interface, and the same atoms of each slab alone, for up to three pairs of endings. The values are those of the pair with the highest work of separation less the cost of its two cuts, which is the potential's less what the bare slabs gain in DFT. Band edges are those of the unstrained bulk crystals in HSE06, plus any spin–orbit shift from r²SCAN in VASP, lined up by the atoms' potentials in each slab's middle, and followed to the interface along any field there.", "check_against_measurements": {"summary": "The barriers were compared with published measurements on 249 pairs, whatever face was measured and with a pair's two barriers related by its measured gap, and were 0.45 eV off for electrons and 0.53 for holes (root mean square), with the largest misses on wide gaps. Their differences between two substrates under one metal beat predicting none, though for electrons only narrowly without the gaps of over 5 eV, but those between two metals on one substrate didn't: they were 0.44 eV off against 0.38, though 70% of those measured at 0.2 eV or more had the right sign. The works were compared with those of 62 pairs, mostly from liquid drops on ceramics or glass and then raised by 28% (the median by which the solid metals' calculated surface energies exceed their liquids' measured surface tensions), and were 0.76 J/m² too high on average, most of all on nitrides, SiC and diamond, and their differences were worse than predicting none (1.04 against 0.54 J/m²). The dipole is unchecked. Where two metals' barriers were calculated to differ by 0.65 eV or more, the measured difference was typically a third of that, so a ranking of metals is the calculation's, and may not hold in real contacts. The 25 electron barriers that were calculated at 0.6 eV or less, with 1.5 eV or more for holes, were 0.5 eV too low on average. About a fifth of the library was added after this comparison: most of its magnets, ordered alloys and semimetals, every crystal of over 24 atoms, and those with Pr, Nd or a noble gas. Eleven electron barriers with those metals, seven of them Cr's, were then 0.77 eV off, or 0.43 without Cr on BN, which was 2.2 eV too low. Three more were stopped unfinished.", "properties": {"electron barrier": {"bar": "missed, with an error in a change of substrate of 0.63 eV, against a bar of 0.40 and 1.31 for predicting no change", "least_change_taken_as_resolved": "0.65 eV"}, "hole barrier": {"bar": "missed, with an error in a change of substrate of 0.80 eV, against a bar of 0.40 and 1.71 for predicting no change", "least_change_taken_as_resolved": "0.8 eV"}}, "failed": {"a barrier's change between two metals on one substrate": "an error of 0.44 eV, against a bar of 0.40 and 0.38 for predicting no change", "work of separation": "an error in a change of 1.04 J/m², against a bar of 0.45 and 0.54 for predicting no change"}}, "known_limit": "Against measurements of liquid metals on crystals with a gap, this method's works of separation did worse than predicting no change. They are those of ideal, clean faces, and can be many times the measured ones, above all on diamond, SiC and nitrides.", "warnings": ["Nothing tests how far the two crystals would react in time, or whether this interface could be grown. Other faces, endings or oxygen contents can give very different values."], "substrate": {"formula": "BN", "space_group": "P6_3/mmc", "lattice_lengths_A": [2.502, 2.502, 6.471], "face": "(0001)", "cells_in_the_ending": 1, "outer_planes_before_relaxing": "BN, BN at 3.2 Å", "on_the_relaxed_bare_face": "each element's outermost atom lies at a depth of 0.0 Å for B and 0.0 Å for N", "hse06_gap_eV": 5.52, "r2scan_rvv10_gap_without_spin_orbit_coupling_eV": 4.72, "spin_orbit_coupling_included": false, "bare_ionisation_energy_eV": 6.59, "bare_electron_affinity_eV": 1.07}, "film": {"formula": "Ta2N", "space_group": "P-31m", "lattice_lengths_A": [5.279, 5.279, 4.923], "face": "(0001)", "cells_in_the_ending": 1, "outer_planes_before_relaxing": "Ta₃, N at 1.2 Å, Ta₃ at 2.4 Å", "on_the_relaxed_bare_face": "each element's outermost atom lies at a depth of 0.0 Å for Ta and 1.2 Å for N", "note": "The lattice lengths are the unstrained crystal's, and the bare levels the strained film's.", "bare_work_function_eV": 5.0}, "fit": "3 cells of Ta₂N(0001) on 13 of BN(0001), with [10-10] along [7-5-20], in 70.5 Å² and 237 atoms; the film is strained by −1.3% and −1.3% in the plane and +1.6% along its normal", "values": {"electron_barrier_eV": 2.61, "hole_barrier_eV": 2.9, "work_of_separation_J_per_m2": 0.74, "shortest_distance_across_A": 2.23, "interface_dipole_eV": 1.31}, "standard_errors": {}, "definitions": {"electron_barrier_eV": "The substrate's conduction edge less the Fermi level.", "hole_barrier_eV": "The Fermi level less the substrate's valence edge.", "work_of_separation_J_per_m2": "The energy to part the interface into two relaxed slabs, with the film still strained.", "shortest_distance_across_A": "The shortest distance between an atom of the substrate and one of the film.", "interface_dipole_eV": "How far joining raises the film's levels against the substrate's, from where a common vacuum level puts them."}, "search": ["the learned potential PET-MAD, with D3's dispersion, relaxed 64 placings of 3 pairs of endings, and has a work of separation of 0.74 J/m² for this one", "BN ends, before relaxing and in one cell of its face, in BN, BN at 3.2 Å", "Ta₂N ends, before relaxing and in one cell of its face, in Ta₃, N at 1.2 Å, Ta₃ at 2.4 Å"], "other_endings": ["in the same DFT with Ta₂N ending in N, Ta₃ at 1.2 Å, N at 2.5 Å (the cut goes through a plane of N₂, and leaves it partly filled, with N), which ranks 0.08 J/m² behind: electron barrier 3.38 eV, hole barrier 2.14 eV, dipole +0.43 eV and work of separation 0.41 J/m², with a bare work function of 4.88 eV for Ta₂N and N–B nearest across (its joined cell's furthest atom, of N, moved 0.34 Å)", "in the same DFT with Ta₂N ending in N₂, Ta₃ at 1.2 Å, N at 2.5 Å, which ranks 0.34 J/m² behind: electron barrier 3.58 eV, hole barrier 1.94 eV, dipole +0.30 eV and work of separation 0.42 J/m², with a bare work function of 4.95 eV for Ta₂N and N–B nearest across (its joined cell's furthest atom, of N, moved 0.34 Å)"], "bonding": "shortest distance across 2.23 Å (Ta–N, the film's atom first); contacts within 1.17 times their covalent radii and 0.7 Å of both atoms' shortest: Ta–N 12.8 per nm² at 2.23–2.77 Å, Ta–B 29.8 per nm² at 2.52–2.93 Å", "structure": {"cell_A": [[-2.502, 8.668, 0.0], [-6.256, -6.501, 0.0], [0.0, 0.0, 46.08]], "symbols": "B N B N B N B N B N B N B N B N B N B N B N B N B N B N B N B N B N B N B N B N B N B N B N B N B N B N B N B N B N B N B N B N B N B N B N B N B N B N B N B N B N B N B N B N B N B N B N B N B N B N B N B N B N B N B N B N B N B N B N B N B N B N B N B N B N B N B N B N B N B N B N B N B N B N B N B N B N B N N N Ta Ta Ta N Ta Ta Ta N N Ta Ta Ta N Ta Ta Ta N N Ta Ta Ta N Ta Ta Ta N N Ta Ta Ta N Ta Ta Ta N N Ta Ta Ta N Ta Ta Ta N N Ta Ta Ta N Ta Ta Ta N N Ta Ta Ta N Ta Ta Ta N N Ta Ta Ta N Ta Ta Ta N N Ta Ta Ta N Ta Ta Ta", "substrate_atoms": 156, "positions_from_the_learned_potential_A": [[-4.99, -2.89, 6.83], [-3.74, -3.61, 6.83], [-3.76, -3.62, 10.15], [-5.01, -2.9, 10.15], [-5.0, -2.89, 13.52], [-3.75, -3.61, 13.52], [-3.75, -3.61, 16.75], [-5.0, -2.89, 16.75], [-4.99, -2.87, 20.04], [-3.74, -3.59, 20.05], [-3.78, -3.56, 23.1], [-5.04, -2.88, 22.93], [-6.24, -0.72, 6.83], [-4.99, -1.44, 6.83], [-5.01, -1.45, 10.15], [-6.27, -0.73, 10.15], [-6.26, -0.72, 13.52], [-5.0, -1.44, 13.52], [-5.0, -1.44, 16.75], [-6.26, -0.72, 16.75], [-6.24, -0.7, 20.07], [-4.99, -1.43, 20.04], [-5.06, -1.43, 23.1], [-6.28, -0.68, 23.11], [-7.49, 1.44, 6.83], [-6.24, 0.72, 6.83], [-6.27, 0.71, 10.15], [-7.52, 1.44, 10.15], [-7.51, 1.44, 13.52], [-6.26, 0.72, 13.52], [-6.26, 0.72, 16.75], [-7.51, 1.44, 16.75], [-7.49, 1.46, 20.1], [-6.24, 0.74, 20.09], [-6.3, 0.77, 23.33], [-7.54, 1.49, 23.21], [-3.74, -0.72, 6.83], [-2.49, -1.44, 6.83], [-2.51, -1.45, 10.15], [-3.76, -0.73, 10.15], [-3.75, -0.72, 13.52], [-2.5, -1.44, 13.52], [-2.5, -1.44, 16.75], [-3.75, -0.72, 16.75], [-3.74, -0.7, 20.07], [-2.49, -1.43, 20.08], [-2.57, -1.44, 23.33], [-3.85, -0.73, 23.42], [-4.99, 1.44, 6.83], [-3.74, 0.72, 6.83], [-3.76, 0.71, 10.15], [-5.01, 1.44, 10.15], [-5.0, 1.44, 13.52], [-3.75, 0.72, 13.52], [-3.75, 0.72, 16.75], [-5.0, 1.44, 16.75], [-4.99, 1.46, 20.11], [-3.74, 0.74, 20.12], [-3.86, 0.73, 23.86], [-5.09, 1.52, 23.6], [-6.24, 3.61, 6.83], [-4.99, 2.89, 6.83], [-5.01, 2.88, 10.15], [-6.27, 3.6, 10.15], [-6.26, 3.61, 13.52], [-5.0, 2.89, 13.52], [-5.0, 2.89, 16.75], [-6.26, 3.61, 16.75], [-6.24, 3.63, 20.08], [-4.99, 2.91, 20.12], [-5.04, 3.0, 23.81], [-6.29, 3.71, 23.41], [-2.49, 1.44, 6.83], [-1.23, 0.72, 6.83], [-1.26, 0.71, 10.15], [-2.51, 1.44, 10.15], [-2.5, 1.44, 13.52], [-1.25, 0.72, 13.52], [-1.25, 0.72, 16.75], [-2.5, 1.44, 16.75], [-2.49, 1.46, 20.13], [-1.24, 0.74, 20.13], [-1.3, 0.7, 23.79], [-2.56, 1.44, 23.71], [-3.74, 3.61, 6.83], [-2.49, 2.89, 6.83], [-2.51, 2.88, 10.15], [-3.76, 3.6, 10.15], [-3.75, 3.61, 13.52], [-2.5, 2.89, 13.52], [-2.5, 2.89, 16.75], [-3.75, 3.61, 16.75], [-3.74, 3.63, 20.12], [-2.49, 2.91, 20.13], [-2.49, 2.92, 23.92], [-3.74, 3.69, 23.64], [-4.99, 5.78, 6.83], [-3.74, 5.06, 6.83], [-3.76, 5.05, 10.15], [-5.01, 5.77, 10.15], [-5.0, 5.78, 13.52], [-3.75, 5.06, 13.52], [-3.75, 5.06, 16.75], [-5.0, 5.78, 16.75], [-4.99, 5.8, 20.07], [-3.74, 5.07, 20.1], [-3.77, 5.12, 23.54], [-5.02, 5.81, 23.11], [-6.24, -5.06, 6.83], [-7.49, 2.89, 6.83], [-7.52, 2.88, 10.15], [-6.27, -5.07, 10.15], [-6.26, -5.06, 13.52], [-7.51, 2.89, 13.52], [-7.51, 2.89, 16.75], [-6.26, -5.06, 16.75], [-6.24, -5.04, 20.09], [-7.49, 2.91, 20.09], [-7.52, 2.92, 23.39], [-6.28, -5.07, 23.5], [-1.23, 3.61, 6.83], [-6.24, -3.61, 6.83], [-6.27, -3.62, 10.15], [-1.26, 3.6, 10.15], [-1.25, 3.61, 13.52], [-6.26, -3.61, 13.52], [-6.26, -3.61, 16.75], [-1.25, 3.61, 16.75], [-1.24, 3.63, 20.09], [-6.24, -3.59, 20.06], [-6.25, -3.62, 23.32], [-1.21, 3.61, 23.51], [-2.49, 5.78, 6.83], [-7.49, -1.44, 6.83], [-7.52, -1.45, 10.15], [-2.51, 5.77, 10.15], [-2.5, 5.78, 13.52], [-7.51, -1.44, 13.52], [-7.51, -1.44, 16.75], [-2.5, 5.78, 16.75], [-2.49, 5.8, 20.1], [-7.5, -1.43, 20.08], [-7.49, -1.43, 23.38], [-2.47, 5.81, 23.46], [-1.23, -0.72, 6.83], [-2.49, 7.22, 6.83], [-2.51, 7.21, 10.15], [-1.26, -0.73, 10.15], [-1.25, -0.72, 13.52], [-2.5, 7.22, 13.52], [-2.5, 7.22, 16.75], [-1.25, -0.72, 16.75], [-1.24, -0.7, 20.11], [-2.49, 7.24, 20.1], [-2.52, 7.26, 23.45], [-1.32, -0.76, 23.49], [-3.05, 5.78, 39.25], [-1.38, 0.0, 39.25], [-0.95, 1.67, 38.28], [-3.04, -0.45, 38.28], [-2.67, 7.45, 38.28], [-3.47, -2.16, 37.01], [-5.97, -6.02, 35.82], [-2.63, 1.2, 35.82], [-1.8, -1.69, 35.82], [-3.05, 5.78, 34.56], [-1.38, -0.0, 34.56], [-0.97, 1.68, 33.29], [-3.05, -0.48, 33.29], [-2.63, 7.47, 33.29], [-3.47, -2.17, 32.06], [-5.97, -6.02, 30.82], [-2.63, 1.2, 30.83], [-1.81, -1.69, 30.82], [-3.08, 5.79, 29.56], [-1.38, -0.01, 29.55], [-0.95, 1.7, 28.32], [-3.06, -0.5, 28.27], [-2.62, 7.45, 28.26], [-3.45, -2.19, 26.98], [-5.97, -5.85, 25.88], [-2.57, 1.26, 25.92], [-1.7, -1.59, 25.75], [-5.55, -4.34, 39.25], [-6.38, -1.44, 39.25], [-5.95, 0.22, 38.28], [-1.79, 4.61, 38.28], [-5.17, -2.66, 38.28], [-2.22, 2.89, 37.01], [-4.72, -0.96, 35.82], [-7.64, -0.24, 35.82], [-6.8, -3.13, 35.82], [-5.55, -4.33, 34.56], [-6.39, -1.45, 34.56], [-5.97, 0.24, 33.29], [-1.8, 4.57, 33.29], [-5.14, -2.65, 33.29], [-2.22, 2.89, 32.06], [-4.72, -0.97, 30.83], [-7.64, -0.24, 30.83], [-6.8, -3.13, 30.83], [-5.53, -4.32, 29.56], [-6.38, -1.45, 29.57], [-5.98, 0.24, 28.3], [-1.8, 4.6, 28.32], [-5.13, -2.63, 28.24], [-2.22, 2.92, 27.17], [-4.6, -0.99, 25.71], [-7.77, -0.29, 25.77], [-6.93, -2.97, 25.84], [-4.3, 0.72, 39.25], [-5.13, 3.61, 39.25], [-4.7, 5.28, 38.28], [-6.8, 3.16, 38.28], [-3.92, 2.4, 38.28], [-7.22, 1.45, 37.01], [-3.47, 4.09, 35.82], [-3.88, -3.85, 35.82], [-5.55, 1.92, 35.82], [-4.3, 0.72, 34.56], [-5.14, 3.61, 34.56], [-4.72, 5.3, 33.29], [-6.8, 3.13, 33.29], [-3.89, 2.41, 33.29], [-7.22, 1.44, 32.06], [-3.47, 4.1, 30.83], [-3.89, -3.85, 30.83], [-5.55, 1.92, 30.83], [-4.3, 0.7, 29.57], [-5.15, 3.63, 29.57], [-4.75, 5.31, 28.26], [-6.8, 3.13, 28.27], [-3.88, 2.4, 28.35], [-7.24, 1.43, 27.01], [-3.62, 3.98, 25.91], [-3.86, -3.99, 25.75], [-5.46, 1.69, 25.89]], "relaxed_positions_A": [[-4.99, -2.89, 6.83], [-3.74, -3.61, 6.83], [-3.76, -3.62, 10.15], [-5.01, -2.9, 10.15], [-5.0, -2.89, 13.52], [-3.75, -3.61, 13.52], [-3.75, -3.61, 16.75], [-5.0, -2.89, 16.75], [-5.0, -2.91, 19.97], [-3.75, -3.64, 19.95], [-3.74, -3.66, 22.85], [-5.02, -2.98, 22.8], [-6.24, -0.72, 6.83], [-4.99, -1.44, 6.83], [-5.01, -1.45, 10.15], [-6.27, -0.73, 10.15], [-6.26, -0.72, 13.52], [-5.0, -1.44, 13.52], [-5.0, -1.44, 16.75], [-6.26, -0.72, 16.75], [-6.25, -0.74, 20.02], [-5.0, -1.46, 19.98], [-5.02, -1.54, 23.08], [-6.23, -0.78, 23.28], [-7.49, 1.44, 6.83], [-6.24, 0.72, 6.83], [-6.27, 0.71, 10.15], [-7.52, 1.44, 10.15], [-7.51, 1.44, 13.52], [-6.26, 0.72, 13.52], [-6.26, 0.72, 16.75], [-7.51, 1.44, 16.75], [-7.5, 1.42, 20.04], [-6.25, 0.7, 20.05], [-6.25, 0.67, 23.44], [-7.51, 1.38, 23.37], [-3.74, -0.72, 6.83], [-2.49, -1.44, 6.83], [-2.51, -1.45, 10.15], [-3.76, -0.73, 10.15], [-3.75, -0.72, 13.52], [-2.5, -1.44, 13.52], [-2.5, -1.44, 16.75], [-3.75, -0.72, 16.75], [-3.75, -0.74, 20.0], [-2.5, -1.47, 19.99], [-2.54, -1.53, 23.18], [-3.81, -0.8, 23.31], [-4.99, 1.44, 6.83], [-3.74, 0.72, 6.83], [-3.76, 0.71, 10.15], [-5.01, 1.44, 10.15], [-5.0, 1.44, 13.52], [-3.75, 0.72, 13.52], [-3.75, 0.72, 16.75], [-5.0, 1.44, 16.75], [-5.0, 1.42, 20.04], [-3.75, 0.7, 20.04], [-3.81, 0.66, 23.73], [-5.03, 1.47, 23.47], [-6.24, 3.61, 6.83], [-4.99, 2.89, 6.83], [-5.01, 2.88, 10.15], [-6.27, 3.6, 10.15], [-6.26, 3.61, 13.52], [-5.0, 2.89, 13.52], [-5.0, 2.89, 16.75], [-6.26, 3.61, 16.75], [-6.25, 3.59, 20.0], [-5.0, 2.87, 20.02], [-5.0, 2.92, 23.47], [-6.24, 3.6, 23.08], [-2.49, 1.44, 6.83], [-1.23, 0.72, 6.83], [-1.26, 0.71, 10.15], [-2.51, 1.44, 10.15], [-2.5, 1.44, 13.52], [-1.25, 0.72, 13.52], [-1.25, 0.72, 16.75], [-2.5, 1.44, 16.75], [-2.5, 1.42, 20.04], [-1.25, 0.7, 20.04], [-1.26, 0.62, 23.74], [-2.52, 1.37, 23.6], [-3.74, 3.61, 6.83], [-2.49, 2.89, 6.83], [-2.51, 2.88, 10.15], [-3.76, 3.6, 10.15], [-3.75, 3.61, 13.52], [-2.5, 2.89, 13.52], [-2.5, 2.89, 16.75], [-3.75, 3.61, 16.75], [-3.75, 3.59, 20.01], [-2.5, 2.87, 20.04], [-2.47, 2.84, 23.76], [-3.71, 3.62, 23.45], [-4.99, 5.78, 6.83], [-3.74, 5.06, 6.83], [-3.76, 5.05, 10.15], [-5.01, 5.77, 10.15], [-5.0, 5.78, 13.52], [-3.75, 5.06, 13.52], [-3.75, 5.06, 16.75], [-5.0, 5.78, 16.75], [-5.0, 5.76, 19.98], [-3.75, 5.03, 19.99], [-3.76, 5.04, 23.26], [-4.99, 5.73, 22.86], [-6.24, -5.06, 6.83], [-7.49, 2.89, 6.83], [-7.52, 2.88, 10.15], [-6.27, -5.07, 10.15], [-6.26, -5.06, 13.52], [-7.51, 2.89, 13.52], [-7.51, 2.89, 16.75], [-6.26, -5.06, 16.75], [-6.25, -5.08, 20.01], [-7.5, 2.87, 20.02], [-7.46, 2.85, 23.36], [-6.24, -5.17, 23.41], [-1.23, 3.61, 6.83], [-6.24, -3.61, 6.83], [-6.27, -3.62, 10.15], [-1.26, 3.6, 10.15], [-1.25, 3.61, 13.52], [-6.26, -3.61, 13.52], [-6.26, -3.61, 16.75], [-1.25, 3.61, 16.75], [-1.25, 3.59, 20.01], [-6.25, -3.63, 19.98], [-6.2, -3.71, 23.24], [-1.17, 3.51, 23.45], [-2.49, 5.78, 6.83], [-7.49, -1.44, 6.83], [-7.52, -1.45, 10.15], [-2.51, 5.77, 10.15], [-2.5, 5.78, 13.52], [-7.51, -1.44, 13.52], [-7.51, -1.44, 16.75], [-2.5, 5.78, 16.75], [-2.5, 5.76, 20.02], [-7.5, -1.47, 20.03], [-7.46, -1.54, 23.5], [-2.46, 5.72, 23.38], [-1.23, -0.72, 6.83], [-2.49, 7.22, 6.83], [-2.51, 7.21, 10.15], [-1.26, -0.73, 10.15], [-1.25, -0.72, 13.52], [-2.5, 7.22, 13.52], [-2.5, 7.22, 16.75], [-1.25, -0.72, 16.75], [-1.25, -0.74, 20.03], [-2.5, 7.2, 20.04], [-2.52, 7.17, 23.46], [-1.31, -0.84, 23.42], [-3.06, 5.86, 39.15], [-1.38, 0.08, 39.15], [-0.95, 1.75, 38.17], [-3.05, -0.37, 38.17], [-2.67, 7.53, 38.17], [-3.48, -2.09, 36.91], [-5.98, -5.94, 35.71], [-2.64, 1.28, 35.71], [-1.8, -1.61, 35.71], [-3.06, 5.86, 34.45], [-1.39, 0.08, 34.45], [-0.97, 1.76, 33.18], [-3.06, -0.41, 33.18], [-2.64, 7.54, 33.18], [-3.47, -2.09, 31.95], [-5.98, -5.94, 30.74], [-2.65, 1.27, 30.73], [-1.82, -1.6, 30.73], [-3.06, 5.88, 29.47], [-1.38, 0.07, 29.46], [-0.97, 1.77, 28.24], [-3.06, -0.4, 28.2], [-2.62, 7.54, 28.17], [-3.45, -2.1, 26.98], [-5.95, -5.76, 25.78], [-2.56, 1.29, 25.83], [-1.69, -1.51, 25.79], [-5.56, -4.26, 39.15], [-6.39, -1.37, 39.15], [-5.96, 0.3, 38.17], [-1.8, 4.69, 38.17], [-5.18, -2.58, 38.17], [-2.22, 2.97, 36.91], [-4.73, -0.89, 35.71], [-7.64, -0.16, 35.71], [-6.81, -3.05, 35.71], [-5.56, -4.26, 34.45], [-6.39, -1.37, 34.45], [-5.98, 0.32, 33.18], [-1.8, 4.65, 33.18], [-5.14, -2.57, 33.18], [-2.22, 2.97, 31.95], [-4.74, -0.89, 30.74], [-7.65, -0.17, 30.73], [-6.82, -3.05, 30.72], [-5.54, -4.25, 29.46], [-6.4, -1.37, 29.46], [-5.97, 0.3, 28.19], [-1.83, 4.68, 28.22], [-5.15, -2.56, 28.19], [-2.24, 2.98, 27.08], [-4.58, -0.97, 25.63], [-7.74, -0.21, 25.64], [-6.88, -2.92, 25.81], [-4.31, 0.8, 39.15], [-5.14, 3.69, 39.15], [-4.71, 5.36, 38.17], [-6.8, 3.24, 38.17], [-3.92, 2.48, 38.17], [-7.23, 1.53, 36.91], [-3.48, 4.17, 35.71], [-3.89, -3.78, 35.71], [-5.56, 2.0, 35.71], [-4.31, 0.8, 34.45], [-5.14, 3.69, 34.45], [-4.73, 5.37, 33.18], [-6.81, 3.21, 33.18], [-3.89, 2.49, 33.18], [-7.23, 1.52, 31.95], [-3.47, 4.18, 30.74], [-3.89, -3.78, 30.73], [-5.56, 2.0, 30.74], [-4.32, 0.79, 29.47], [-5.15, 3.69, 29.47], [-4.74, 5.38, 28.22], [-6.8, 3.2, 28.19], [-3.9, 2.48, 28.25], [-7.22, 1.51, 26.92], [-3.6, 4.04, 25.78], [-3.86, -3.89, 25.82], [-5.45, 1.82, 25.79]], "largest_force_eV_per_A": 0.067}, "run_times": ["structure search with the learned potential PET-MAD and D3 (237 atoms): 1,026 s on 16 vCPUs (Intel Xeon).", "r²SCAN+rVV10 potentials and edges of a bulk crystal in our DFT code (4 atoms): 3 s on 16 vCPUs (AMD EPYC).", "HSE06 band edges of a bulk crystal in our DFT code (4 atoms): 4 s on 16 vCPUs (AMD EPYC).", "r²SCAN+rVV10 relaxation of a slab in our DFT code, 8 runs (81 to 237 atoms): 50 to 1,110 s each on 16 vCPUs (AMD EPYC, Intel Xeon).", "r²SCAN+rVV10 single point of a slab in our DFT code, 7 runs (81 to 237 atoms): 37 to 391 s each on 16 vCPUs (AMD EPYC, Intel Xeon)."]}